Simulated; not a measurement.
{"material": "Pa-3 MgTe₂(100) on R-3m BaNiF₆(10-10)", "family": "junctions of semiconductors and insulators", "design": {"substrate": "BaNiF6", "film": "MgTe2", "fit": 1}, "method": "One abrupt interface between two stoichiometric slabs in vacuum, at 0 K, with the film strained to the substrate. Indices are on the axes of each space group's standard setting. Each crystal was relaxed beforehand in r²SCAN+rVV10 in VASP. The learned potential PET-MAD ranked its faces and endings, and with D3 chose the arrangement, and but for magnetic metals and some other magnets set the film's thinning and inner displacements and each slab's far face, which DFT holds as they are. r²SCAN+rVV10 in our DFT code (PAW, 480 eV, dipole correction) relaxed up to 6 Å on each side of the interface, and the same atoms of each slab alone, for up to three pairs of endings. The values are those of the pair with the highest work of separation less the cost of its two cuts, which is the potential's less what the bare slabs gain in DFT. Band edges are those of the unstrained bulk crystals in HSE06, plus any spin–orbit shift from r²SCAN in VASP, lined up by the atoms' potentials in each slab's middle, and followed to the interface along any field there.", "check_against_measurements": {"summary": "The valence offsets were compared with published measurements on 103 pairs, whatever face was measured, and the conduction offsets on 40, many of them derived from measured gaps. They were 0.91 and 0.93 eV off (root mean square). Half of the valence offsets were within 0.38 eV, but 19 missed by over 1 eV, and the worst by 3.9 eV. Sorted afterwards, those with a face that is said to be made neutral by a partly filled plane, or with a warning of a field, did no better than predicting no change, and those with a gap of over 6 eV were about 1.2 eV off. The work and the dipole are unchecked. About a fifth of the library was added after this comparison: most of its magnets, ordered alloys and semimetals, every crystal of over 24 atoms, and those with Pr, Nd or a noble gas.", "properties": {"valence offset": {"bar": "missed, with a mean error in a change of 0.92 eV, against a bar of 0.35 and 1.76 for predicting no change", "least_change_taken_as_resolved": "0.95 eV"}, "conduction offset": {"bar": "missed, with a mean error in a change of 0.70 eV, against a bar of 0.35 and 1.42 for predicting no change", "least_change_taken_as_resolved": "0.95 eV"}}}, "warnings": ["Nothing tests how far the two crystals would react in time, or whether this interface could be grown. Other faces, endings or oxygen contents can give very different values."], "caution": "Some of these results are doubtful; see the notes after them.", "substrate": {"formula": "BaNiF6", "space_group": "R-3m", "lattice_lengths_A": [7.248, 7.248, 6.913], "face": "(10-10)", "cells_in_the_ending": 1, "outer_planes_before_relaxing": "F, F₂ at 0.7 Å, BaNi at 1.4 Å, F₃ at 2.1 Å (the cut goes through a plane of F₃, and leaves it partly filled, with F)", "on_the_relaxed_bare_face": "each element's outermost atom lies at a depth of 0.0 Å for F, 1.4 Å for Ni and 1.5 Å for Ba", "hse06_gap_eV": 3.98, "r2scan_rvv10_gap_without_spin_orbit_coupling_eV": 2.13, "spin_orbit_coupling_included": true, "bare_ionisation_energy_eV": 10.65, "bare_electron_affinity_eV": 6.67}, "film": {"formula": "MgTe2", "space_group": "Pa-3", "lattice_lengths_A": [7.043, 7.043, 7.043], "face": "(100)", "cells_in_the_ending": 1, "outer_planes_before_relaxing": "Te₂, Mg₂ at 0.8 Å, Te₂ at 1.6 Å", "on_the_relaxed_bare_face": "each element's outermost atom lies at a depth of 0.0 Å for Te and 1.1 Å for Mg", "note": "The lattice lengths are the unstrained crystal's, and the bare levels the strained film's.", "hse06_gap_eV": 1.74, "r2scan_rvv10_gap_without_spin_orbit_coupling_eV": 1.33, "spin_orbit_coupling_included": true, "bare_ionisation_energy_eV": 5.52, "bare_electron_affinity_eV": 3.78}, "fit": "1 cell of MgTe₂(100) on 1 of BaNiF₆(10-10), with [001] along [0001], in 50.1 Å² and 114 atoms; the film is strained by +2.9% and −1.8% in the plane and −0.1% along its normal", "values": {"valence_offset_eV": 3.12, "conduction_offset_eV": 0.88, "work_of_separation_J_per_m2": 0.95, "shortest_distance_across_A": 1.91, "interface_dipole_eV": -2.01, "alignment": "staggered (type II), with the lower conduction edge in BaNiF₆ and the higher valence edge in MgTe₂"}, "standard_errors": {}, "definitions": {"valence_offset_eV": "The film's valence edge less the substrate's.", "conduction_offset_eV": "The film's conduction edge less the substrate's.", "work_of_separation_J_per_m2": "The energy to part the interface into two relaxed slabs, with the film still strained.", "shortest_distance_across_A": "The shortest distance between an atom of the substrate and one of the film.", "interface_dipole_eV": "How far joining raises the film's levels against the substrate's, from where a common vacuum level puts them."}, "search": ["the learned potential PET-MAD, with D3's dispersion, relaxed 32 placings, and has a work of separation of 1.17 J/m² for this one", "BaNiF₆ ends, before relaxing and in one cell of its face, in F, F₂ at 0.7 Å, BaNi at 1.4 Å, F₃ at 2.1 Å (the cut goes through a plane of F₃, and leaves it partly filled, with F)", "MgTe₂ ends, before relaxing and in one cell of its face, in Te₂, Mg₂ at 0.8 Å, Te₂ at 1.6 Å"], "other_endings": [], "bonding": "shortest distance across 1.91 Å (Mg–F, the film's atom first); contacts within 1.17 times their covalent radii and 0.7 Å of both atoms' shortest: Mg–F 4.0 per nm² at 1.91 Å, Te–F 2.0 per nm² at 2.09 Å", "structure": {"cell_A": [[6.913, 0.0, 0.0], [0.0, 7.248, 0.0], [0.0, 0.0, 57.6]], "symbols": "F F F Ba Ni F F F F F F Ba Ni F F F F F F Ba Ni F F F F F F Ba Ni F F F F F F Ba Ni F F F F F F Ba Ni F F F F F F Ba Ni F F F F F F Ba Ni F F F F F F Ba Ni F F F Te Te Mg Mg Te Te Te Te Mg Mg Te Te Te Te Mg Mg Te Te Te Te Mg Mg Te Te Te Te Mg Mg Te Te Te Te Mg Mg Te Te Te Te Mg Mg Te Te", "substrate_atoms": 72, "positions_from_the_learned_potential_A": [[4.55, 0.0, 7.09], [6.7, 1.22, 7.78], [6.72, 6.04, 7.77], [2.16, 0.0, 8.66], [5.65, 0.0, 8.47], [0.1, 3.63, 9.23], [4.6, 5.97, 9.18], [4.59, 1.27, 9.19], [2.23, 4.85, 9.84], [2.23, 2.41, 9.84], [6.69, 0.0, 9.94], [4.68, 3.63, 10.66], [1.19, 3.62, 10.61], [2.38, 7.25, 11.35], [0.16, 2.38, 11.36], [0.16, 4.86, 11.36], [4.5, 1.24, 12.05], [4.51, 6.01, 12.05], [2.29, 3.62, 12.02], [6.9, 0.0, 12.76], [3.45, 0.0, 12.78], [4.7, 3.62, 13.44], [2.4, 6.01, 13.49], [2.4, 1.24, 13.49], [6.82, 4.86, 14.15], [6.82, 2.39, 14.15], [4.52, 7.25, 14.21], [2.3, 3.62, 14.87], [5.76, 3.62, 14.87], [0.09, 7.25, 15.53], [4.7, 2.39, 15.58], [4.7, 4.86, 15.58], [2.21, 1.24, 16.25], [2.21, 6.01, 16.25], [6.82, 3.62, 16.3], [4.61, 7.25, 16.96], [1.15, 7.25, 16.96], [2.4, 3.62, 17.62], [0.09, 6.01, 17.68], [0.09, 1.24, 17.68], [4.52, 4.86, 18.34], [4.52, 2.39, 18.34], [2.21, 7.25, 18.39], [6.91, 3.62, 19.05], [3.46, 3.62, 19.05], [4.7, 7.25, 19.71], [2.4, 2.39, 19.77], [2.4, 4.86, 19.77], [6.82, 1.24, 20.43], [6.82, 6.01, 20.43], [4.52, 3.62, 20.48], [2.32, 0.0, 21.06], [5.76, 7.24, 21.14], [0.05, 3.7, 22.0], [4.71, 6.01, 21.89], [4.72, 1.22, 21.92], [2.15, 4.93, 22.75], [2.14, 2.42, 22.6], [6.87, 7.22, 22.55], [4.54, 3.62, 23.17], [1.13, 3.63, 23.42], [2.41, 0.14, 24.08], [0.05, 2.39, 24.14], [0.07, 4.8, 24.27], [4.49, 1.36, 24.94], [4.55, 5.95, 24.79], [2.23, 3.54, 24.82], [6.89, 7.24, 25.05], [3.44, 0.01, 25.51], [2.38, 6.0, 26.21], [2.08, 1.24, 26.53], [4.6, 7.17, 26.98], [6.14, 1.67, 50.5], [2.69, 6.97, 50.51], [5.27, 6.3, 49.44], [1.81, 2.34, 49.44], [4.51, 3.33, 48.99], [1.06, 5.31, 48.99], [0.96, 1.65, 46.84], [4.41, 6.98, 46.84], [1.74, 6.08, 46.17], [5.2, 2.55, 46.17], [2.54, 3.33, 45.33], [6.0, 5.3, 45.34], [6.0, 1.68, 43.4], [2.54, 6.95, 43.41], [5.22, 6.13, 42.62], [1.77, 2.5, 42.61], [4.44, 3.33, 41.82], [0.99, 5.3, 41.82], [0.99, 1.68, 39.89], [4.44, 6.95, 39.89], [1.77, 6.12, 39.09], [5.22, 2.5, 39.09], [2.54, 3.33, 38.3], [6.0, 5.3, 38.3], [6.0, 1.68, 36.37], [2.54, 6.95, 36.37], [5.22, 6.13, 35.58], [1.77, 2.5, 35.58], [4.44, 3.33, 34.79], [0.99, 5.3, 34.79], [0.99, 1.68, 32.85], [4.44, 6.95, 32.86], [1.78, 6.06, 32.1], [5.25, 2.49, 31.96], [2.58, 3.25, 31.22], [6.0, 5.34, 31.19], [6.05, 1.8, 29.18], [2.35, 6.92, 29.48], [4.95, 6.22, 28.56], [1.93, 2.29, 28.07], [4.47, 3.49, 27.65], [0.72, 5.1, 28.16]], "relaxed_positions_A": [[4.55, 0.0, 7.09], [6.7, 1.22, 7.78], [6.72, 6.04, 7.77], [2.16, 0.0, 8.66], [5.65, 0.0, 8.47], [0.1, 3.63, 9.23], [4.6, 5.97, 9.18], [4.59, 1.27, 9.19], [2.23, 4.85, 9.84], [2.23, 2.41, 9.84], [6.69, 0.0, 9.94], [4.68, 3.63, 10.66], [1.19, 3.62, 10.61], [2.38, 7.25, 11.35], [0.16, 2.38, 11.36], [0.16, 4.86, 11.36], [4.5, 1.24, 12.05], [4.51, 6.01, 12.05], [2.29, 3.62, 12.02], [6.9, 0.0, 12.76], [3.45, 0.0, 12.78], [4.7, 3.62, 13.44], [2.4, 6.01, 13.49], [2.4, 1.24, 13.49], [6.82, 4.86, 14.15], [6.82, 2.39, 14.15], [4.52, 7.25, 14.21], [2.3, 3.62, 14.87], [5.76, 3.62, 14.87], [0.09, 7.25, 15.53], [4.7, 2.39, 15.58], [4.7, 4.86, 15.58], [2.21, 1.24, 16.25], [2.21, 6.01, 16.25], [6.82, 3.62, 16.3], [4.61, 7.25, 16.96], [1.15, 7.25, 16.96], [2.4, 3.62, 17.62], [0.09, 6.01, 17.68], [0.09, 1.24, 17.68], [4.52, 4.86, 18.34], [4.52, 2.39, 18.34], [2.21, 7.25, 18.39], [6.91, 3.62, 19.05], [3.46, 3.62, 19.05], [4.7, 7.25, 19.71], [2.4, 2.39, 19.77], [2.4, 4.86, 19.77], [6.82, 1.24, 20.43], [6.82, 6.01, 20.43], [4.52, 3.62, 20.48], [2.32, 0.0, 21.15], [5.76, 7.24, 21.13], [0.03, 3.71, 21.95], [4.71, 6.01, 21.88], [4.71, 1.23, 21.89], [2.17, 4.92, 22.66], [2.13, 2.43, 22.58], [6.87, 7.24, 22.54], [4.53, 3.6, 23.22], [1.11, 3.67, 23.37], [2.28, 0.09, 24.09], [0.02, 2.44, 24.1], [0.05, 4.87, 24.2], [4.54, 1.44, 24.83], [4.36, 5.96, 24.72], [2.19, 3.59, 24.78], [6.73, 7.33, 25.04], [3.34, -0.01, 25.5], [2.04, 5.86, 26.35], [2.14, 1.17, 26.45], [4.54, 7.07, 26.93], [6.27, 1.57, 50.43], [2.81, 6.87, 50.44], [5.39, 6.2, 49.36], [1.94, 2.24, 49.36], [4.64, 3.23, 48.91], [1.18, 5.21, 48.92], [1.08, 1.55, 46.77], [4.54, 6.88, 46.77], [1.86, 5.98, 46.1], [5.32, 2.45, 46.09], [2.67, 3.23, 45.26], [6.12, 5.2, 45.26], [6.12, 1.58, 43.33], [2.66, 6.85, 43.33], [5.35, 6.03, 42.54], [1.89, 2.4, 42.54], [4.56, 3.23, 41.74], [1.11, 5.2, 41.75], [1.11, 1.58, 39.81], [4.56, 6.85, 39.82], [1.89, 6.02, 39.02], [5.34, 2.4, 39.02], [2.67, 3.23, 38.23], [6.12, 5.2, 38.23], [6.12, 1.58, 36.29], [2.66, 6.85, 36.3], [5.35, 6.03, 35.51], [1.89, 2.4, 35.5], [4.56, 3.23, 34.71], [1.11, 5.2, 34.71], [1.11, 1.58, 32.78], [4.56, 6.85, 32.78], [1.87, 5.96, 32.09], [5.35, 2.39, 31.93], [2.66, 3.17, 31.12], [6.11, 5.19, 31.18], [6.18, 1.77, 29.07], [2.49, 6.91, 29.5], [5.05, 6.15, 28.52], [2.08, 2.2, 28.06], [4.6, 3.44, 27.51], [0.98, 5.16, 28.01]], "largest_force_eV_per_A": 0.077}, "notes_on_the_results": {"warnings": ["BaNiF₆'s bare levels, and so the dipole, are those of its partly filled plane, and may be far from a real surface's. So may the line-up, where the crystals hardly bond."]}, "run_times": ["structure search with the learned potential PET-MAD and D3 (114 atoms): 272 s on 16 vCPUs (Intel Xeon).", "r²SCAN+rVV10 potentials and edges of a bulk crystal in our DFT code, 2 runs (8 to 12 atoms): 6 s each on 16 vCPUs (AMD EPYC).", "HSE06 band edges of a bulk crystal in our DFT code, 2 runs (8 to 12 atoms): 9 to 18 s each on 16 vCPUs (AMD EPYC).", "r²SCAN+rVV10 relaxation of a slab in our DFT code, 3 runs (42 to 114 atoms): 64 to 525 s each on 16 vCPUs (Intel Xeon).", "r²SCAN+rVV10 single point of a slab in our DFT code, 3 runs (42 to 114 atoms): 43 to 234 s each on 16 vCPUs (AMD EPYC, Intel Xeon)."]}